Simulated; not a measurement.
{"formula": "ScRh2B3", "space_group": "Cmcm", "property": "Bader charges", "method": {"name": "r²SCAN, with Bader's analysis of the density", "program": "our DFT code", "known_error": "In our tests on over 100 crystals, our DFT code's and VASP's mean charges of an element differed by 0.01 e in the median, and by about 0.3 e at most, in perchlorates, where our DFT code's match a calculation with all the electrons."}, "notes": ["Sites are numbered by element in the order of the structure's list, and are given only where an element's atoms differ by 0.05 e or more.", "A Bader charge is not an oxidation state: in a salt it's usually smaller, and in an alloy it also counts how the atoms share the space.", "Our own script averages the atoms' charges, and gives any maximum of the density on a bond between two like atoms of a non-metal or metalloid to those atoms.", "Electrons between the atoms, as in an electride, count as an atom's unless the density has a maximum there."], "values": {"mean_charges_e": {"Sc": 1.69, "Rh": -0.37, "B": -0.32}, "charges_of_unlike_sites_e": {"Rh1": -0.53, "Rh2": -0.2, "B1": -0.07, "B2": -0.44}, "mean_basin_volumes_Å3": {"Sc": 9.6, "Rh": 15.1, "B": 8.1}}, "structure": {"cell": {"a": 3.122, "b": 15.561, "c": 5.277}, "sites": [["Sc", "4c", 0, 0.3686, 0.25], ["Rh", "4a", 0, 0, 0], ["Rh", "4c", 0, 0.1506, 0.25], ["B", "4c", 0, 0.5565, 0.25], ["B", "8f", 0, 0.2441, 0.5824]], "relaxed_in": "r²SCAN", "starting_structure": "a guess, made by putting other elements into another crystal's structure, and relaxing or resizing it with learned potentials"}, "ground_state": {"method": "r²SCAN", "program": "our DFT code", "energy_above_hull_meV_per_atom": 15, "magnetic_order": "none"}, "run_times": {"this_property": ["Our DFT code, r²SCAN single point with Bader charges (12 atoms, 864 k-points): 17 s on 16 vCPUs (AMD EPYC)."]}}